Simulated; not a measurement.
{"material": "P6₃/mmc V₂GaC(0001) on C2/m As₂Te₃(100)", "family": "metals on semiconductors and insulators", "design": {"substrate": "As2Te3", "film": "V2GaC", "fit": 1}, "method": "One abrupt interface between two stoichiometric slabs in vacuum, at 0 K, with the film strained to the substrate. Indices are on the axes of each space group's standard setting. Each crystal was relaxed beforehand in r²SCAN+rVV10 in VASP. The learned potential PET-MAD ranked its faces and endings, and with D3 chose the arrangement, and but for magnetic metals and some other magnets set the film's thinning and inner displacements and each slab's far face, which DFT holds as they are. r²SCAN+rVV10 in our DFT code (PAW, 480 eV, dipole correction) relaxed up to 6 Å on each side of the interface, and the same atoms of each slab alone, for up to three pairs of endings. The values are those of the pair with the highest work of separation less the cost of its two cuts, which is the potential's less what the bare slabs gain in DFT. Band edges are those of the unstrained bulk crystals in HSE06, plus any spin–orbit shift from r²SCAN in VASP, lined up by the atoms' potentials in each slab's middle, and followed to the interface along any field there.", "check_against_measurements": {"summary": "The barriers were compared with published measurements on 249 pairs, whatever face was measured and with a pair's two barriers related by its measured gap, and were 0.45 eV off for electrons and 0.53 for holes (root mean square), with the largest misses on wide gaps. Their differences between two substrates under one metal beat predicting none, though for electrons only narrowly without the gaps of over 5 eV, but those between two metals on one substrate didn't: they were 0.44 eV off against 0.38, though 70% of those measured at 0.2 eV or more had the right sign. The works were compared with those of 62 pairs, mostly from liquid drops on ceramics or glass and then raised by 28% (the median by which the solid metals' calculated surface energies exceed their liquids' measured surface tensions), and were 0.76 J/m² too high on average, most of all on nitrides, SiC and diamond, and their differences were worse than predicting none (1.04 against 0.54 J/m²). The dipole is unchecked. Where two metals' barriers were calculated to differ by 0.65 eV or more, the measured difference was typically a third of that, so a ranking of metals is the calculation's, and may not hold in real contacts. The 25 electron barriers that were calculated at 0.6 eV or less, with 1.5 eV or more for holes, were 0.5 eV too low on average. About a fifth of the library was added after this comparison: most of its magnets, ordered alloys and semimetals, every crystal of over 24 atoms, and those with Pr, Nd or a noble gas. Eleven electron barriers with those metals, seven of them Cr's, were then 0.77 eV off, or 0.43 without Cr on BN, which was 2.2 eV too low. Three more were stopped unfinished.", "properties": {"electron barrier": {"bar": "missed, with an error in a change of substrate of 0.63 eV, against a bar of 0.40 and 1.31 for predicting no change", "least_change_taken_as_resolved": "0.65 eV"}, "hole barrier": {"bar": "missed, with an error in a change of substrate of 0.80 eV, against a bar of 0.40 and 1.71 for predicting no change", "least_change_taken_as_resolved": "0.8 eV"}}, "failed": {"a barrier's change between two metals on one substrate": "an error of 0.44 eV, against a bar of 0.40 and 0.38 for predicting no change", "work of separation": "an error in a change of 1.04 J/m², against a bar of 0.45 and 0.54 for predicting no change"}}, "known_limit": "Against measurements of liquid metals on crystals with a gap, this method's works of separation did worse than predicting no change. They are those of ideal, clean faces, and can be many times the measured ones, above all on diamond, SiC and nitrides. Our DFT code often warns that a k-mesh, which is shifted off Γ, lacks the crystal's symmetry. For 107 bulk crystals with that warning, the HSE06 gaps were within 0.1 eV of VASP's. Its effect on the slabs is untested.", "warnings": ["Spin–orbit coupling may close or invert As₂Te₃'s gap, which these edges don't allow for, so they may be out by a few tenths of an eV.", "Nothing tests how far the two crystals would react in time, or whether this interface could be grown. Other faces, endings or oxygen contents can give very different values."], "caution": "Some of these results are doubtful; see the notes after them.", "substrate": {"formula": "As2Te3", "space_group": "C2/m", "lattice_lengths_A": [14.653, 4.022, 10.022], "face": "(100)", "cells_in_the_ending": 1, "outer_planes_before_relaxing": "Te, AsTe at 1.3 Å, AsTe at 2.6 Å", "on_the_relaxed_bare_face": "each element's outermost atom lies at a depth of 0.0 Å for Te and 1.2 Å for As", "hse06_gap_eV": 0.67, "r2scan_rvv10_gap_without_spin_orbit_coupling_eV": 0.57, "spin_orbit_coupling_included": true, "bare_ionisation_energy_eV": 4.88, "bare_electron_affinity_eV": 4.22}, "film": {"formula": "V2GaC", "space_group": "P6_3/mmc", "lattice_lengths_A": [2.912, 2.912, 12.758], "face": "(0001)", "cells_in_the_ending": 1, "outer_planes_before_relaxing": "V, C at 1.1 Å, V at 2.2 Å", "on_the_relaxed_bare_face": "each element's outermost atom lies at a depth of 0.0 Å for V, 1.0 Å for C and 4.2 Å for Ga", "note": "The lattice lengths are the unstrained crystal's, and the bare levels the strained film's.", "bare_work_function_eV": 4.8}, "fit": "16 cells of V₂GaC(0001) on 3 of As₂Te₃(100), with [1-100] along [001], in 120.9 Å² and 248 atoms; the film is strained by +3.6% and −0.7% in the plane and −1.1% along its normal", "values": {"electron_barrier_eV": 0.04, "hole_barrier_eV": 0.63, "work_of_separation_J_per_m2": 2.99, "shortest_distance_across_A": 2.44, "interface_dipole_eV": 0.54}, "standard_errors": {"electron_barrier_eV": 0.2, "hole_barrier_eV": 0.2, "interface_dipole_eV": 0.2}, "definitions": {"electron_barrier_eV": "The substrate's conduction edge less the Fermi level.", "hole_barrier_eV": "The Fermi level less the substrate's valence edge.", "work_of_separation_J_per_m2": "The energy to part the interface into two relaxed slabs, with the film still strained.", "shortest_distance_across_A": "The shortest distance between an atom of the substrate and one of the film.", "interface_dipole_eV": "How far joining raises the film's levels against the substrate's, from where a common vacuum level puts them.", "standard_errors": "Rough allowances for tied endings, a field in a slab, charge in r²SCAN's bands or a semimetal's gap on the k-mesh. They aren't statistical, and leave out the method's own error."}, "search": ["the learned potential PET-MAD, with D3's dispersion, relaxed 32 placings of 2 pairs of endings, and has a work of separation of 3.37 J/m² for this one", "As₂Te₃ ends, before relaxing and in one cell of its face, in Te, AsTe at 1.3 Å, AsTe at 2.6 Å", "V₂GaC ends, before relaxing and in one cell of its face, in V, C at 1.1 Å, V at 2.2 Å"], "other_endings": [], "bonding": "shortest distance across 2.44 Å (V–As, the film's atom first); contacts within 1.17 times their covalent radii and 0.7 Å of both atoms' shortest: V–As 7.4 per nm² at 2.44–2.75 Å, V–Te 14.9 per nm² at 2.54–2.88 Å", "structure": {"cell_A": [[0.0, 10.022, 0.0], [-12.065, 0.0, 0.0], [0.0, 0.0, 56.0]], "symbols": "Te As Te As Te Te As Te As Te Te As Te As Te Te As Te As Te Te As Te As Te Te As Te As Te Te As Te As Te Te As Te As Te Te As Te As Te Te As Te As Te Te As Te As Te Te As Te As Te Te As Te As Te Te As Te As Te Te As Te As Te Te As Te As Te Te As Te As Te Te As Te As Te Te As Te As Te Te As Te As Te Te As Te As Te Te As Te As Te Te As Te As Te Te As Te As Te Ga V C V Ga V C V Ga V C V Ga V C V Ga V C V Ga V C V Ga V C V Ga V C V Ga V C V Ga V C V Ga V C V Ga V C V Ga V C V Ga V C V Ga V C V Ga V C V Ga V C V Ga V C V Ga V C V Ga V C V Ga V C V Ga V C V Ga V C V Ga V C V Ga V C V Ga V C V Ga V C V Ga V C V Ga V C V Ga V C V Ga V C V Ga V C V", "substrate_atoms": 120, "positions_from_the_learned_potential_A": [[-6.03, 5.13, 7.5], [-8.04, 6.5, 8.7], [-4.03, 1.83, 8.92], [-6.04, 3.48, 10.04], [-6.04, 8.78, 10.35], [-4.02, 5.36, 11.07], [-8.05, 0.61, 11.38], [-6.04, 2.27, 12.5], [-6.03, 7.55, 12.67], [-8.04, 8.96, 13.88], [-4.02, 4.61, 14.87], [-6.03, 6.02, 16.08], [-6.03, 1.3, 16.25], [-4.02, 2.95, 17.36], [-4.02, 8.18, 17.63], [-6.03, 4.8, 18.42], [-6.03, 0.01, 18.69], [-4.02, 1.66, 19.8], [-4.02, 6.96, 19.98], [-6.03, 8.37, 21.18], [-6.03, 4.02, 22.17], [-8.04, 5.43, 23.38], [-4.02, 0.71, 23.56], [-6.03, 2.36, 24.67], [-6.03, 7.59, 24.94], [-4.02, 4.21, 25.72], [-8.04, 9.44, 25.99], [-6.03, 1.07, 27.1], [-6.03, 6.37, 27.28], [-8.04, 7.78, 28.49], [-4.02, 3.43, 29.48], [-5.97, 4.97, 30.46], [-6.14, 0.22, 30.83], [-3.93, 2.12, 31.8], [-3.88, 7.11, 32.51], [-5.93, 3.98, 32.87], [-6.78, 9.18, 33.14], [-3.49, 0.72, 35.85], [-3.71, 4.12, 36.04], [-6.13, 6.41, 35.91], [-2.01, 5.13, 7.5], [-4.02, 6.5, 8.7], [-0.01, 1.83, 8.92], [-2.02, 3.48, 10.04], [-2.02, 8.78, 10.35], [-0.0, 5.36, 11.07], [-4.03, 0.61, 11.38], [-2.02, 2.27, 12.5], [-2.01, 7.55, 12.67], [-4.02, 8.96, 13.88], [-0.0, 4.61, 14.87], [-2.01, 6.02, 16.08], [-2.01, 1.3, 16.25], [-0.0, 2.95, 17.36], [-0.0, 8.18, 17.63], [-2.01, 4.8, 18.42], [-2.01, 0.01, 18.69], [-0.0, 1.66, 19.8], [-0.0, 6.96, 19.98], [-2.01, 8.37, 21.18], [-2.01, 4.02, 22.17], [-4.02, 5.43, 23.38], [-0.0, 0.71, 23.56], [-2.01, 2.36, 24.67], [-2.01, 7.59, 24.94], [-0.0, 4.21, 25.72], [-4.02, 9.44, 25.99], [-2.01, 1.07, 27.1], [-2.01, 6.37, 27.28], [-4.02, 7.78, 28.49], [-0.0, 3.43, 29.48], [-2.03, 5.6, 31.29], [-1.97, 0.32, 30.64], [-0.04, 2.14, 31.81], [-0.1, 7.04, 32.44], [-1.99, 3.66, 33.08], [-1.95, 8.92, 32.86], [-11.93, 0.93, 35.81], [-0.19, 4.21, 36.0], [-1.9, 7.09, 35.83], [-10.06, 5.13, 7.5], [-0.0, 6.5, 8.7], [-8.05, 1.83, 8.92], [-10.06, 3.48, 10.04], [-10.06, 8.78, 10.35], [-8.05, 5.36, 11.07], [-0.01, 0.61, 11.38], [-10.06, 2.27, 12.5], [-10.05, 7.55, 12.67], [-12.06, 8.96, 13.88], [-8.04, 4.61, 14.87], [-10.05, 6.02, 16.08], [-10.05, 1.3, 16.25], [-8.04, 2.95, 17.36], [-8.04, 8.18, 17.63], [-10.05, 4.8, 18.42], [-10.05, 0.01, 18.69], [-8.04, 1.66, 19.8], [-8.04, 6.96, 19.98], [-10.05, 8.37, 21.18], [-10.05, 4.02, 22.17], [-12.06, 5.43, 23.38], [-8.04, 0.71, 23.56], [-10.05, 2.36, 24.67], [-10.05, 7.59, 24.94], [-8.04, 4.21, 25.72], [-12.06, 9.44, 25.99], [-10.05, 1.07, 27.1], [-10.05, 6.37, 27.28], [-12.06, 7.78, 28.49], [-8.04, 3.43, 29.48], [-10.11, 4.99, 30.39], [-9.91, 0.24, 30.79], [-8.03, 2.06, 31.74], [-8.06, 6.93, 32.62], [-10.12, 4.06, 32.85], [-9.29, 9.2, 33.11], [-7.49, 1.63, 35.86], [-9.01, 4.34, 36.03], [-10.47, 7.22, 35.86], [-4.72, 6.89, 48.5], [-6.23, 7.72, 46.44], [-4.73, 8.55, 45.36], [-4.73, 6.87, 44.27], [-6.23, 7.7, 42.22], [-4.69, 6.88, 40.15], [-4.73, 8.57, 39.08], [-6.25, 7.72, 38.08], [-7.74, 6.89, 48.5], [-9.25, 7.72, 46.44], [-7.74, 8.55, 45.36], [-7.74, 6.87, 44.27], [-9.29, 7.69, 42.2], [-7.77, 6.86, 40.17], [-7.73, 8.56, 39.13], [-9.24, 7.77, 38.03], [-6.23, 4.39, 48.5], [-7.74, 5.22, 46.44], [-6.24, 6.04, 45.36], [-6.24, 4.36, 44.27], [-7.77, 5.18, 42.2], [-6.24, 4.37, 40.13], [-6.23, 6.07, 39.15], [-7.7, 5.25, 37.94], [-4.72, 1.88, 48.5], [-6.23, 2.71, 46.44], [-4.73, 3.54, 45.36], [-4.73, 1.86, 44.27], [-6.24, 2.7, 42.21], [-4.72, 1.88, 40.16], [-4.71, 3.54, 39.08], [-6.2, 2.7, 37.97], [-10.76, 6.89, 48.5], [-0.2, 7.72, 46.44], [-10.76, 8.55, 45.36], [-10.76, 6.87, 44.27], [-0.22, 7.68, 42.17], [-10.79, 6.83, 40.07], [-10.77, 8.53, 39.05], [-0.2, 7.72, 37.87], [-9.25, 4.39, 48.5], [-10.76, 5.22, 46.44], [-9.25, 6.04, 45.36], [-9.25, 4.36, 44.27], [-10.78, 5.19, 42.17], [-9.27, 4.36, 40.06], [-9.24, 6.05, 39.0], [-10.72, 5.18, 37.81], [-7.74, 1.88, 48.5], [-9.25, 2.71, 46.44], [-7.74, 3.54, 45.36], [-7.74, 1.86, 44.27], [-9.27, 2.72, 42.19], [-7.77, 1.89, 40.15], [-7.72, 3.55, 39.0], [-9.16, 2.73, 37.89], [-6.23, 9.4, 48.5], [-7.74, 0.2, 46.44], [-6.24, 1.03, 45.36], [-6.24, 9.38, 44.27], [-7.76, 0.2, 42.22], [-6.23, 9.4, 40.19], [-6.25, 1.07, 39.09], [-7.73, 0.22, 38.04], [-1.71, 6.89, 48.5], [-3.22, 7.72, 46.44], [-1.71, 8.55, 45.36], [-1.71, 6.87, 44.27], [-3.18, 7.69, 42.19], [-1.7, 6.85, 40.03], [-1.72, 8.56, 38.95], [-3.24, 7.75, 37.94], [-0.2, 4.39, 48.5], [-1.71, 5.22, 46.44], [-0.2, 6.04, 45.36], [-0.2, 4.36, 44.27], [-1.69, 5.21, 42.16], [-0.2, 4.39, 40.01], [-0.21, 6.04, 38.89], [-1.74, 5.16, 37.79], [-10.76, 1.88, 48.5], [-0.2, 2.71, 46.44], [-10.76, 3.54, 45.36], [-10.76, 1.86, 44.27], [-0.2, 2.72, 42.17], [-10.74, 1.89, 40.09], [-10.75, 3.53, 38.94], [-0.21, 2.7, 37.92], [-9.25, 9.4, 48.5], [-10.76, 0.2, 46.44], [-9.25, 1.03, 45.36], [-9.25, 9.38, 44.27], [-10.78, 0.2, 42.19], [-9.26, 9.38, 40.16], [-9.25, 1.03, 39.03], [-10.78, 0.2, 37.99], [-3.22, 4.39, 48.5], [-4.73, 5.22, 46.44], [-3.22, 6.04, 45.36], [-3.22, 4.36, 44.27], [-4.7, 5.19, 42.2], [-3.18, 4.39, 40.08], [-3.23, 6.05, 38.96], [-4.77, 5.2, 37.98], [-1.71, 1.88, 48.5], [-3.22, 2.71, 46.44], [-1.71, 3.54, 45.36], [-1.71, 1.86, 44.27], [-3.19, 2.71, 42.19], [-1.7, 1.86, 40.1], [-1.72, 3.52, 38.96], [-3.27, 2.68, 37.94], [-0.2, 9.4, 48.5], [-1.71, 0.2, 46.44], [-0.2, 1.03, 45.36], [-0.2, 9.38, 44.27], [-1.7, 0.18, 42.19], [-0.23, 9.33, 40.09], [-0.19, 1.01, 39.07], [-1.7, 0.28, 37.89], [-3.22, 9.4, 48.5], [-4.73, 0.2, 46.44], [-3.22, 1.03, 45.36], [-3.22, 9.38, 44.27], [-4.71, 0.19, 42.21], [-3.19, 9.35, 40.13], [-3.22, 1.01, 39.1], [-4.74, 0.23, 38.04]], "relaxed_positions_A": [[-6.03, 5.13, 7.5], [-8.04, 6.5, 8.7], [-4.03, 1.83, 8.92], [-6.04, 3.48, 10.04], [-6.04, 8.78, 10.35], [-4.02, 5.36, 11.07], [-8.05, 0.61, 11.38], [-6.04, 2.27, 12.5], [-6.03, 7.55, 12.67], [-8.04, 8.96, 13.88], [-4.02, 4.61, 14.87], [-6.03, 6.02, 16.08], [-6.03, 1.3, 16.25], [-4.02, 2.95, 17.36], [-4.02, 8.18, 17.63], [-6.03, 4.8, 18.42], [-6.03, 0.01, 18.69], [-4.02, 1.66, 19.8], [-4.02, 6.96, 19.98], [-6.03, 8.37, 21.18], [-6.03, 4.02, 22.17], [-8.04, 5.43, 23.38], [-4.02, 0.71, 23.56], [-6.03, 2.36, 24.67], [-6.03, 7.59, 24.94], [-4.02, 4.21, 25.72], [-8.04, 9.44, 25.99], [-6.03, 1.07, 27.1], [-6.03, 6.37, 27.28], [-8.04, 7.78, 28.49], [-4.02, 3.43, 29.48], [-5.97, 4.97, 30.42], [-6.15, 0.23, 30.85], [-3.93, 2.15, 31.79], [-3.86, 7.17, 32.48], [-5.93, 4.03, 32.84], [-6.77, 9.2, 33.19], [-3.45, 0.76, 35.86], [-3.65, 4.17, 36.06], [-6.15, 6.4, 35.9], [-2.01, 5.13, 7.5], [-4.02, 6.5, 8.7], [-0.01, 1.83, 8.92], [-2.02, 3.48, 10.04], [-2.02, 8.78, 10.35], [-0.0, 5.36, 11.07], [-4.03, 0.61, 11.38], [-2.02, 2.27, 12.5], [-2.01, 7.55, 12.67], [-4.02, 8.96, 13.88], [0.0, 4.61, 14.87], [-2.01, 6.02, 16.08], [-2.01, 1.3, 16.25], [0.0, 2.95, 17.36], [0.0, 8.18, 17.63], [-2.01, 4.8, 18.42], [-2.01, 0.01, 18.69], [0.0, 1.66, 19.8], [0.0, 6.96, 19.98], [-2.01, 8.37, 21.18], [-2.01, 4.02, 22.17], [-4.02, 5.43, 23.38], [0.0, 0.71, 23.56], [-2.01, 2.36, 24.67], [-2.01, 7.59, 24.94], [0.0, 4.21, 25.72], [-4.02, 9.44, 25.99], [-2.01, 1.07, 27.1], [-2.01, 6.37, 27.28], [-4.02, 7.78, 28.49], [0.0, 3.43, 29.48], [-2.02, 5.64, 31.25], [-1.99, 0.38, 30.62], [-0.05, 2.19, 31.81], [-0.1, 7.13, 32.36], [-1.99, 3.72, 33.06], [-1.95, 8.95, 32.87], [-11.94, 0.98, 35.83], [-0.2, 4.26, 36.01], [-1.91, 7.12, 35.82], [-10.06, 5.13, 7.5], [-0.0, 6.5, 8.7], [-8.05, 1.83, 8.92], [-10.06, 3.48, 10.04], [-10.06, 8.78, 10.35], [-8.05, 5.36, 11.07], [-0.01, 0.61, 11.38], [-10.06, 2.27, 12.5], [-10.05, 7.55, 12.67], [-12.06, 8.96, 13.88], [-8.04, 4.61, 14.87], [-10.05, 6.02, 16.08], [-10.05, 1.3, 16.25], [-8.04, 2.95, 17.36], [-8.04, 8.18, 17.63], [-10.05, 4.8, 18.42], [-10.05, 0.01, 18.69], [-8.04, 1.66, 19.8], [-8.04, 6.96, 19.98], [-10.05, 8.37, 21.18], [-10.05, 4.02, 22.17], [-12.06, 5.43, 23.38], [-8.04, 0.71, 23.56], [-10.05, 2.36, 24.67], [-10.05, 7.59, 24.94], [-8.04, 4.21, 25.72], [-12.06, 9.44, 25.99], [-10.05, 1.07, 27.1], [-10.05, 6.37, 27.28], [-12.06, 7.78, 28.49], [-8.04, 3.43, 29.48], [-10.11, 4.98, 30.36], [-9.89, 0.26, 30.82], [-8.02, 2.09, 31.76], [-8.07, 6.98, 32.66], [-10.11, 4.08, 32.83], [-9.3, 9.23, 33.17], [-7.44, 1.63, 35.89], [-9.03, 4.34, 36.04], [-10.49, 7.25, 35.87], [-4.72, 6.9, 48.48], [-6.24, 7.73, 46.42], [-4.73, 8.56, 45.34], [-4.73, 6.88, 44.25], [-6.23, 7.69, 42.21], [-4.7, 6.9, 40.14], [-4.72, 8.57, 39.02], [-6.25, 7.72, 38.07], [-7.74, 6.9, 48.48], [-9.25, 7.73, 46.42], [-7.75, 8.56, 45.34], [-7.74, 6.88, 44.25], [-9.28, 7.68, 42.2], [-7.76, 6.88, 40.17], [-7.74, 8.56, 39.11], [-9.25, 7.78, 38.03], [-6.23, 4.4, 48.48], [-7.74, 5.23, 46.42], [-6.24, 6.05, 45.34], [-6.24, 4.38, 44.25], [-7.77, 5.17, 42.2], [-6.24, 4.39, 40.15], [-6.24, 6.07, 39.13], [-7.71, 5.25, 37.96], [-4.72, 1.89, 48.48], [-6.24, 2.72, 46.42], [-4.73, 3.55, 45.34], [-4.73, 1.87, 44.25], [-6.24, 2.69, 42.21], [-4.73, 1.88, 40.17], [-4.7, 3.55, 39.08], [-6.2, 2.73, 38.02], [-10.76, 6.9, 48.48], [-0.2, 7.73, 46.42], [-10.76, 8.56, 45.34], [-10.76, 6.88, 44.25], [-0.21, 7.68, 42.17], [-10.78, 6.85, 40.09], [-10.77, 8.54, 39.03], [-0.19, 7.71, 37.88], [-9.25, 4.4, 48.48], [-10.76, 5.23, 46.42], [-9.25, 6.05, 45.34], [-9.25, 4.38, 44.25], [-10.78, 5.18, 42.17], [-9.27, 4.38, 40.08], [-9.24, 6.06, 38.99], [-10.73, 5.19, 37.83], [-7.74, 1.89, 48.48], [-9.25, 2.72, 46.42], [-7.75, 3.55, 45.34], [-7.74, 1.87, 44.25], [-9.27, 2.7, 42.19], [-7.77, 1.88, 40.15], [-7.73, 3.56, 39.02], [-9.18, 2.73, 37.91], [-6.23, 9.41, 48.48], [-7.74, 0.22, 46.42], [-6.24, 1.04, 45.34], [-6.24, 9.39, 44.25], [-7.75, 0.18, 42.21], [-6.23, 9.39, 40.16], [-6.26, 1.07, 39.08], [-7.75, 0.21, 38.04], [-1.71, 6.9, 48.48], [-3.22, 7.73, 46.42], [-1.71, 8.56, 45.34], [-1.71, 6.88, 44.25], [-3.19, 7.68, 42.19], [-1.72, 6.87, 40.05], [-1.72, 8.57, 38.95], [-3.21, 7.74, 37.94], [-0.2, 4.4, 48.48], [-1.71, 5.23, 46.42], [-0.2, 6.05, 45.34], [-0.2, 4.38, 44.25], [-1.69, 5.2, 42.16], [-0.21, 4.39, 40.04], [-0.21, 6.05, 38.92], [-1.75, 5.18, 37.79], [-10.76, 1.89, 48.48], [-0.2, 2.72, 46.42], [-10.76, 3.55, 45.34], [-10.76, 1.87, 44.25], [-0.2, 2.71, 42.17], [-10.75, 1.88, 40.11], [-10.75, 3.54, 38.95], [-0.21, 2.7, 37.93], [-9.25, 9.41, 48.48], [-10.76, 0.22, 46.42], [-9.25, 1.04, 45.34], [-9.25, 9.39, 44.25], [-10.78, 0.18, 42.19], [-9.27, 9.39, 40.15], [-9.24, 1.04, 39.04], [-10.77, 0.22, 38.0], [-3.22, 4.4, 48.48], [-4.73, 5.23, 46.42], [-3.22, 6.05, 45.34], [-3.22, 4.38, 44.25], [-4.71, 5.19, 42.19], [-3.18, 4.39, 40.08], [-3.23, 6.05, 38.96], [-4.78, 5.2, 37.98], [-1.71, 1.89, 48.48], [-3.22, 2.72, 46.42], [-1.71, 3.55, 45.34], [-1.71, 1.87, 44.25], [-3.2, 2.7, 42.19], [-1.7, 1.86, 40.11], [-1.72, 3.53, 38.96], [-3.26, 2.67, 37.95], [-0.2, 9.41, 48.48], [-1.71, 0.22, 46.42], [-0.2, 1.04, 45.34], [-0.2, 9.39, 44.25], [-1.7, 0.16, 42.19], [-0.22, 9.34, 40.09], [-0.19, 1.02, 39.06], [-1.7, 0.31, 37.89], [-3.22, 9.41, 48.48], [-4.73, 0.22, 46.42], [-3.22, 1.04, 45.34], [-3.22, 9.39, 44.25], [-4.71, 0.17, 42.21], [-3.21, 9.37, 40.12], [-3.23, 1.02, 39.08], [-4.76, 0.26, 38.03]], "largest_force_eV_per_A": 0.038}, "notes_on_the_results": {"warnings": ["The Fermi level has reached r²SCAN's own conduction band, whose carriers hold it back, so the barriers are less sure. The edges are read just behind the relaxed atoms.", "The joined cell has rearranged, moving an atom of As in As₂Te₃ by 2.3 Å, and another search could end elsewhere.", "The crystals have begun to react or mix, and the values include that. These atoms have lost at least half of their shortest bonds to their own crystal, and are bonded to the other: 3 Te of As₂Te₃ (from As to V)."]}, "run_times": ["structure search with the learned potential PET-MAD and D3 (248 atoms): 964 s on 16 vCPUs (AMD EPYC).", "r²SCAN+rVV10 potentials and edges of a bulk crystal in our DFT code (10 atoms): 6 s on 16 vCPUs (AMD EPYC).", "HSE06 band edges of a bulk crystal in our DFT code (10 atoms): 19 s on 16 vCPUs (AMD EPYC).", "r²SCAN+rVV10 relaxation of a slab in our DFT code, 3 runs (120 to 248 atoms): 89 to 1,279 s each on 16 vCPUs (AMD EPYC).", "r²SCAN+rVV10 single point of a slab in our DFT code (248 atoms): 860 s on 60 vCPUs (AMD EPYC).", "r²SCAN+rVV10 single point of a slab in our DFT code, 2 runs (120 to 128 atoms): 78 to 355 s each on 16 vCPUs (AMD EPYC, Intel Xeon)."]}